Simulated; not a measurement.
{"subject": "Diffusion of the O vacancy, at charge +2, along the Σ3 (112)[1-10] symmetric tilt boundary of MgO (rock salt)", "series": ["Vacancies, alone or with a guest, diffusing along the Σ3 (112)[1-10] symmetric tilt boundary of MgO (rock salt), in which the moving element or its charge changes", "Diffusion of the O vacancy, at charge +2, along grain boundaries of MgO (rock salt), in which the boundary changes"], "method": "Plane-wave PAW r²SCAN, at a cutoff of 540 eV, with no spin–orbit coupling, zero-point energy, tunnelling or entropy. The periodic cell has 280 sites and one defect, 9.4 Å from its images. Its size is fixed, as are the atoms at its second boundary, 14.5 Å away on one side and 16.9 Å on the other side. The perfect crystal's cell has 128 sites, and meshes that are about as dense. A learned potential proposed the defect's forms and the hops between them, some of several atoms at once, within about 4.5 Å of the boundary. An optimiser of ours then relaxed on r²SCAN's forces the forms that might be lowest, and the forms and saddles of the lowest routes, aiming at 0.03 eV/Å, on 2 k-points and with a Gaussian smearing of 0.01 eV. Those runs had no spin. Hops in which atoms pass from site to site in a ring round the cell were left out. Each relaxed hop was traced from end to end, in steps that move no atom by more than about 0.7 Å, so a short one may have no points but its ends and its top. No frequencies were calculated. Each energy is a single point on 2 k-points, with a search for lower electronic states, extrapolated from a smearing of 0.01 eV. In the hybrids that search is the program's lighter one. The other methods are such single points on r²SCAN's deciding structures, on 2 k-points, scaled to their own volume of MgO: HSE06 (510 eV, lengths × 0.9995), DD-PBE0 (510 eV, lengths × 0.9958) and PBEsol (510 eV, lengths × 1.0027). Lengths, charges and moments are r²SCAN's. DD-PBE0 is a dielectric-dependent hybrid, whose share of exact exchange, 0.333, is one over r²SCAN's electronic permittivity of the host. The cell's charge is fixed, on a uniform background, with no correction for its images. Levels are means over the k-points, counted from the perfect crystal's valence edge. One with little share near the defect is the host's. The cell's charge bends the bands, and so shifts them by tenths of an eV or more. A route is a chain of hops that carries the defect on without end, at least partly along the named direction, and its migration barrier is its highest point over that defect's lowest form. Of the host's atoms only O was sent from site to site, so forms and routes with antisites weren't sought, though any that turned up count. They could raise or lower the barrier. The clean boundary has the crystal's composition, and a strongly bound defect may mean that a real one doesn't. Each migration barrier counts from the lowest state in its own cell, so where the boundary binds the mover it can have a higher one than the crystal and still carry more.", "known_errors": "In random cases with a gap, a second search, twice as hard and on another potential, changed the easiest direction's value by 0.14 eV on average (10% of the mean value), and by over 0.1 eV in 2 of 12, and the other direction's by 0.05 eV on average (3% of the mean value), and by over 0.1 eV in 1 of 10. In tests, mostly of metals' grain boundaries, a new search in a cell of about twice the area changed the easiest direction's value by 0.15 eV on average (8% of the mean value), and by over 0.1 eV in 7 of 12, and the other direction's by 0.13 eV on average (6% of the mean value), and by over 0.1 eV in 3 of 11. One ordered boundary or interface at 0 K isn't a real one, which is more disordered and has many routes.", "lab_check": "This sort missed its lab check, of migration barriers in oxides. The mean error of r²SCAN was 2.69 eV for 6 measured activation energies, none in HfO₂ (75% of their size, with all of ours too low). Differences between movers in one oxide were off by 2.33 eV, or 166% of their measured size. A measured one can include the cost of forming the defect, which a migration barrier doesn't.", "clean_boundary": {"method": "r²SCAN", "crystal": "rock salt", "sigma": 3, "disorientation_deg": 60.0, "energy_J_m2": 2.216, "excess_volume_A": 0.71, "roomiest_hole_radius_A": 2.08, "roomiest_hole_radius_in_the_bulk_A": 1.82, "repeat_in_coincidence_cells": 1, "found_by": "A search of 457 trials on interatomic potentials, ranked by the learned PET-MAD, varied the grains' slide, the boundary's number of atoms and its repeat, at the crystal's composition. r²SCAN relaxed the lowest candidates, and this is the lowest of those that ended soundly, or the simplest that ties with it. Another form lies within 3% of its energy."}, "gap_of_the_perfect_crystal_eV": {"r²SCAN": 5.69, "HSE06": 6.56, "DD-PBE0": 8.27, "PBEsol": 4.62}, "in_the_perfect_crystal": [{"defect": "the O vacancy", "searched": {"PET-MAD": {"starts": 5, "forms": 1, "paths": 4}, "r²SCAN": {"forms": 1, "paths": 1}}, "forms": [{"form": "A", "emptiest_O_site_before_it_was_emptied": {"neighbours_A": {"Mg": [2.1, 2.1, 2.1, 2.1, 2.1, 2.1]}, "next_atom_beyond_those_A": 2.97, "Voronoi_volume_A3": 9.3}, "nearest_atom_to_that_site_now_A": 2.3, "levels": {"r²SCAN": {"highest_filled": {"eV": -0.15, "share_near_the_defect": 0.06}, "lowest_empty": {"eV": 3.03, "share_near_the_defect": 0.93}}, "HSE06": {"highest_filled": {"eV": -0.16, "share_near_the_defect": 0.06}, "lowest_empty": {"eV": 3.92, "share_near_the_defect": 0.94}}}, "over_the_lowest_form_eV": {"r²SCAN": 0.0}}], "main_hops": [{"hop": 1, "between_forms": ["A", "A"], "atoms_that_move_A": [["O", 2.83]], "O_at_the_top": {"neighbours_A": {"Mg": [1.81, 1.81]}, "next_atom_beyond_those_A": 2.56, "Voronoi_volume_A3": 11.7, "Bader_charge_e": -1.72}, "levels": {"r²SCAN": {"highest_filled": {"eV": 0.38, "share_near_the_defect": 0.89}, "lowest_empty": {"eV": 4.36, "share_near_the_defect": 0.9}}, "HSE06": {"highest_filled": {"eV": 0.35, "share_near_the_defect": 0.88}, "lowest_empty": {"eV": 5.23, "share_near_the_defect": 0.9}}}, "top_over_its_two_ends_eV": {"r²SCAN": [2.23, 2.23]}, "top_over_the_lowest_form_eV": {"r²SCAN": 2.23}}], "lowest_route_in_any_direction": {"hops_in_a_repeat": 1, "repeat_A": 2.97, "highest_hop": 1, "migration_barrier_eV": {"r²SCAN": 2.23, "HSE06": 2.17, "DD-PBE0": 2.22, "PBEsol": 2.07}}}], "at_the_boundary": [{"defect": "the O vacancy", "searched": {"PET-MAD": {"starts": 42, "forms": 10, "paths": 106}, "r²SCAN": {"forms": 10, "paths": 11, "further_tops_looked_at": 23}}, "forms": [{"form": "A", "emptiest_O_site_before_it_was_emptied": {"height_A": 1.73, "neighbours_A": {"Mg": [1.99, 2.03, 2.03, 2.05, 2.05]}, "next_atom_beyond_those_A": 2.7, "Voronoi_volume_A3": 10.3}, "nearest_atom_to_that_site_now_A": 2.11, "levels": {"r²SCAN": {"highest_filled": {"eV": 0.57, "share_near_the_defect": 0.0}, "lowest_empty": {"eV": 3.4, "share_near_the_defect": 0.78}}, "HSE06": {"highest_filled": {"eV": 0.53, "share_near_the_defect": 0.0}, "lowest_empty": {"eV": 4.31, "share_near_the_defect": 0.78}}}, "over_the_lowest_form_eV": {"r²SCAN": 0.0}}, {"form": "B", "emptiest_O_site_before_it_was_emptied": {"height_A": 1.77, "neighbours_A": {"Mg": [1.99, 2.03, 2.03, 2.05, 2.05]}, "next_atom_beyond_those_A": 2.7, "Voronoi_volume_A3": 10.3}, "nearest_atom_to_that_site_now_A": 2.1, "levels": {"r²SCAN": {"highest_filled": {"eV": 0.63, "share_near_the_defect": 0.0}, "lowest_empty": {"eV": 3.45, "share_near_the_defect": 0.78}}, "HSE06": {"highest_filled": {"eV": 0.59, "share_near_the_defect": 0.0}, "lowest_empty": {"eV": 4.34, "share_near_the_defect": 0.78}}}, "over_the_lowest_form_eV": {"r²SCAN": 0.02}}, {"form": "C", "emptiest_O_site_before_it_was_emptied": {"height_A": 0.71, "neighbours_A": {"Mg": [2.07, 2.07, 2.11, 2.11, 2.14]}, "next_atom_beyond_those_A": 2.7, "Voronoi_volume_A3": 11.7}, "nearest_atom_to_that_site_now_A": 2.27, "levels": {"r²SCAN": {"highest_filled": {"eV": 0.59, "share_near_the_defect": 0.0}, "lowest_empty": {"eV": 2.96, "share_near_the_defect": 0.77}}}, "over_the_lowest_form_eV": {"r²SCAN": 0.38}}, {"form": "D", "emptiest_O_site_before_it_was_emptied": {"height_A": 0.75, "neighbours_A": {"Mg": [2.07, 2.07, 2.11, 2.11, 2.14]}, "next_atom_beyond_those_A": 2.7, "Voronoi_volume_A3": 11.7}, "nearest_atom_to_that_site_now_A": 2.27, "levels": {"r²SCAN": {"highest_filled": {"eV": 0.66, "share_near_the_defect": 0.0}, "lowest_empty": {"eV": 3.02, "share_near_the_defect": 0.77}}}, "over_the_lowest_form_eV": {"r²SCAN": 0.39}}, {"form": "E", "emptiest_O_site_before_it_was_emptied": {"height_A": 4.23, "neighbours_A": {"Mg": [2.07, 2.08, 2.08, 2.09, 2.09, 2.22]}, "next_atom_beyond_those_A": 2.9, "Voronoi_volume_A3": 9.3}, "nearest_atom_to_that_site_now_A": 2.26, "levels": {"r²SCAN": {"highest_filled": {"eV": 0.67, "share_near_the_defect": 0.0}, "lowest_empty": {"eV": 2.72, "share_near_the_defect": 0.92}}}, "over_the_lowest_form_eV": {"r²SCAN": 1.15}}, {"form": "F", "emptiest_O_site_before_it_was_emptied": {"height_A": 4.27, "neighbours_A": {"Mg": [2.07, 2.08, 2.08, 2.09, 2.09, 2.22]}, "next_atom_beyond_those_A": 2.91, "Voronoi_volume_A3": 9.3}, "nearest_atom_to_that_site_now_A": 2.25, "levels": {"r²SCAN": {"highest_filled": {"eV": 0.52, "share_near_the_defect": 0.0}, "lowest_empty": {"eV": 2.55, "share_near_the_defect": 0.92}}}, "over_the_lowest_form_eV": {"r²SCAN": 1.2}}, {"form": "G", "emptiest_O_site_before_it_was_emptied": {"height_A": 2.36, "neighbours_A": {"Mg": [2.06, 2.06, 2.13, 2.16, 2.16, 2.23]}, "next_atom_beyond_those_A": 2.83, "Voronoi_volume_A3": 9.8}, "nearest_atom_to_that_site_now_A": 2.29, "levels": {"r²SCAN": {"highest_filled": {"eV": 0.62, "share_near_the_defect": 0.0}, "lowest_empty": {"eV": 2.59, "share_near_the_defect": 0.86}}}, "over_the_lowest_form_eV": {"r²SCAN": 1.46}}, {"form": "H", "emptiest_O_site_before_it_was_emptied": {"height_A": 2.4, "neighbours_A": {"Mg": [2.06, 2.06, 2.13, 2.16, 2.16, 2.24]}, "next_atom_beyond_those_A": 2.83, "Voronoi_volume_A3": 9.8}, "nearest_atom_to_that_site_now_A": 2.29, "levels": {"r²SCAN": {"highest_filled": {"eV": 0.61, "share_near_the_defect": 0.0}, "lowest_empty": {"eV": 2.57, "share_near_the_defect": 0.86}}}, "over_the_lowest_form_eV": {"r²SCAN": 1.48}}, {"form": "I", "emptiest_O_site_before_it_was_emptied": {"height_A": 3.35, "neighbours_A": {"Mg": [1.99, 2.09, 2.09, 2.1, 2.16, 2.16]}, "next_atom_beyond_those_A": 2.93, "Voronoi_volume_A3": 9.2}, "nearest_atom_to_that_site_now_A": 2.25, "levels": {"r²SCAN": {"highest_filled": {"eV": 0.64, "share_near_the_defect": 0.0}, "lowest_empty": {"eV": 2.5, "share_near_the_defect": 0.91}}}, "over_the_lowest_form_eV": {"r²SCAN": 1.76}}], "main_hops": [{"hop": 1, "between_forms": ["A", "D"], "atoms_that_move_A": [["O", 1.75]], "O_at_the_top": {"height_A": 0.76, "neighbours_A": {"Mg": [1.92, 1.92]}, "next_atom_beyond_those_A": 2.71, "Voronoi_volume_A3": 14.5, "Bader_charge_e": -1.72}, "levels": {"r²SCAN": {"highest_filled": {"eV": 0.61, "share_near_the_defect": 0.0}, "lowest_empty": {"eV": 3.63, "share_near_the_defect": 0.73}}}, "top_over_its_two_ends_eV": {"r²SCAN": [0.58, 0.19]}, "top_over_the_lowest_form_eV": {"r²SCAN": 0.58}}, {"hop": 2, "between_forms": ["B", "C"], "atoms_that_move_A": [["O", 1.75]], "O_at_the_top": {"height_A": 0.79, "neighbours_A": {"Mg": [1.92, 1.92]}, "next_atom_beyond_those_A": 2.72, "Voronoi_volume_A3": 14.6, "Bader_charge_e": -1.72}, "levels": {"r²SCAN": {"highest_filled": {"eV": 0.61, "share_near_the_defect": 0.0}, "lowest_empty": {"eV": 3.65, "share_near_the_defect": 0.73}}}, "top_over_its_two_ends_eV": {"r²SCAN": [0.56, 0.21]}, "top_over_the_lowest_form_eV": {"r²SCAN": 0.59}}, {"hop": 3, "between_forms": ["A", "C"], "atoms_that_move_A": [["O", 3.0]], "O_at_the_top": {"height_A": 0.91, "neighbours_A": {"Mg": [1.96, 2.12, 2.2]}, "next_atom_beyond_those_A": 2.46, "Voronoi_volume_A3": 13.4, "Bader_charge_e": -1.72}, "levels": {"r²SCAN": {"highest_filled": {"eV": 0.57, "share_near_the_defect": 0.0}, "lowest_empty": {"eV": 3.62, "share_near_the_defect": 0.75}}, "HSE06": {"highest_filled": {"eV": 0.54, "share_near_the_defect": 0.0}, "lowest_empty": {"eV": 4.51, "share_near_the_defect": 0.75}}}, "top_over_its_two_ends_eV": {"r²SCAN": [1.49, 1.1]}, "top_over_the_lowest_form_eV": {"r²SCAN": 1.49}}, {"hop": 4, "between_forms": ["A", "C"], "atoms_that_move_A": [["O", 3.0]], "O_at_the_top": {"height_A": 0.91, "neighbours_A": {"Mg": [1.96, 2.12, 2.2]}, "next_atom_beyond_those_A": 2.46, "Voronoi_volume_A3": 13.4, "Bader_charge_e": -1.72}, "levels": {"r²SCAN": {"highest_filled": {"eV": 0.57, "share_near_the_defect": 0.0}, "lowest_empty": {"eV": 3.65, "share_near_the_defect": 0.75}}, "HSE06": {"highest_filled": {"eV": 0.54, "share_near_the_defect": 0.0}, "lowest_empty": {"eV": 4.54, "share_near_the_defect": 0.75}}}, "top_over_its_two_ends_eV": {"r²SCAN": [1.49, 1.11]}, "top_over_the_lowest_form_eV": {"r²SCAN": 1.49}}, {"hop": 5, "between_forms": ["B", "D"], "atoms_that_move_A": [["O", 3.01]], "O_at_the_top": {"height_A": 0.95, "neighbours_A": {"Mg": [1.96, 2.12, 2.2]}, "next_atom_beyond_those_A": 2.46, "Voronoi_volume_A3": 13.4, "Bader_charge_e": -1.71}, "levels": {"r²SCAN": {"highest_filled": {"eV": 0.62, "share_near_the_defect": 0.0}, "lowest_empty": {"eV": 3.65, "share_near_the_defect": 0.75}}, "HSE06": {"highest_filled": {"eV": 0.58, "share_near_the_defect": 0.0}, "lowest_empty": {"eV": 4.54, "share_near_the_defect": 0.75}}}, "top_over_its_two_ends_eV": {"r²SCAN": [1.49, 1.12]}, "top_over_the_lowest_form_eV": {"r²SCAN": 1.51}}], "lowest_route_along_[1-10]": {"hops_in_a_repeat": 2, "repeat_A": {"[1-10]": 2.97, "[11-1]": 0.0}, "highest_hop": 4, "migration_barrier_eV": {"r²SCAN": 1.49, "HSE06": 1.48, "DD-PBE0": 1.51, "PBEsol": 1.37}}, "lowest_route_along_[11-1]": {"hops_in_a_repeat": 4, "repeat_A": {"[1-10]": 0.0, "[11-1]": 7.28}, "highest_hop": 5, "migration_barrier_eV": {"r²SCAN": 1.51, "HSE06": 1.5, "DD-PBE0": 1.54, "PBEsol": 1.39}}}], "result": {"in the perfect crystal": {"migration_barrier_eV": {"r²SCAN": 2.23, "HSE06": 2.17, "DD-PBE0": 2.22, "PBEsol": 2.07}}, "along [1-10]": {"migration_barrier_eV": {"r²SCAN": 1.49, "HSE06": 1.48, "DD-PBE0": 1.51, "PBEsol": 1.37}}, "along [11-1]": {"migration_barrier_eV": {"r²SCAN": 1.51, "HSE06": 1.5, "DD-PBE0": 1.54, "PBEsol": 1.39}}, "easiest_direction_less_the_perfect_crystal_eV": {"r²SCAN": -0.74, "HSE06": -0.69, "DD-PBE0": -0.71, "PBEsol": -0.71}, "agreement": "The methods agree on the sign. In r²SCAN, HSE06, DD-PBE0 and PBEsol the migration barrier is lower along the boundary. They span 0.05 eV, or 7% of the largest. A charged cell gives no segregation energy, so this doesn't say whether the boundary carries more or less than the crystal. A barrier can be higher only because the defect is bound.", "log10_rates": {"about": "The common logarithm of (kT/h) exp(−E/kT), per second, with that migration barrier as E. The prefactor is assumed, and entropies and correlation are left out, so it may be off by a few powers of ten. It's for a defect that is already there.", "at_400_C": {"easiest direction": {"r²SCAN": 2.0, "HSE06": 2.1, "DD-PBE0": 1.8, "PBEsol": 2.9, "spread": 1.1}, "perfect crystal": {"r²SCAN": -3.5, "HSE06": -3.1, "DD-PBE0": -3.5, "PBEsol": -2.4, "spread": 1.1}}, "at_1000_C": {"easiest direction": {"r²SCAN": 7.5, "HSE06": 7.6, "DD-PBE0": 7.4, "PBEsol": 8.0, "spread": 0.6}, "perfect crystal": {"r²SCAN": 4.6, "HSE06": 4.8, "DD-PBE0": 4.6, "PBEsol": 5.2, "spread": 0.6}}}}, "structures": {"of": "the O vacancy, at the boundary, relaxed in r²SCAN", "cell_A": [[5.945, 7.2811, 0.0], [-5.945, 7.2811, 0.0], [-1.4863, -0.0024, 31.4488]], "boundary_at_z_A": 15.72, "symbols": "Mg Mg Mg Mg Mg Mg Mg Mg Mg Mg Mg Mg Mg Mg Mg Mg O O O O O O O O O O O O O O O O Mg Mg Mg Mg Mg Mg Mg Mg Mg Mg Mg Mg Mg Mg Mg Mg Mg Mg Mg Mg Mg Mg Mg Mg Mg Mg Mg Mg Mg Mg Mg Mg Mg Mg Mg Mg Mg Mg Mg Mg Mg Mg Mg Mg Mg Mg Mg Mg Mg Mg Mg Mg Mg Mg Mg Mg Mg Mg Mg Mg Mg Mg Mg Mg Mg Mg Mg Mg Mg Mg Mg Mg Mg Mg Mg Mg Mg Mg Mg Mg Mg Mg Mg Mg Mg Mg Mg Mg Mg Mg Mg Mg Mg Mg Mg Mg Mg Mg Mg Mg Mg Mg Mg Mg Mg Mg Mg Mg Mg Mg Mg Mg Mg Mg Mg Mg Mg Mg Mg Mg Mg Mg Mg Mg O O O O O O O O O O O O O O O O O O O O O O O O O O O O O O O O O O O O O O O O O O O O O O O O O O O O O O O O O O O O O O O O O O O O O O O O O O O O O O O O O O O O O O O O O O O O O O O O O O O O O O O O O O O O O O O O O O O O O O O O O O O", "lowest_form_A": [[-2.23, 11.13, 0.5], [-0.74, 7.49, 2.04], [-2.23, 12.09, 3.02], [-2.23, 8.44, 30.97], [0.74, 3.85, 0.5], [2.23, 0.21, 2.04], [0.74, 4.81, 3.02], [0.74, 1.16, 30.97], [0.74, 11.13, 0.5], [2.23, 7.49, 2.04], [0.74, 12.09, 3.02], [0.74, 8.44, 30.97], [3.72, 11.13, 0.5], [5.2, 7.49, 2.04], [3.72, 12.09, 3.02], [3.72, 8.44, 30.97], [-2.23, 7.43, 0.54], [-0.74, 11.07, 2.0], [-2.23, 8.5, 3.02], [-2.23, 12.14, 30.96], [0.74, 0.15, 0.54], [2.23, 3.79, 2.0], [0.74, 1.22, 3.02], [0.74, 4.86, 30.96], [0.74, 7.43, 0.54], [2.23, 11.07, 2.0], [0.74, 8.5, 3.02], [0.74, 12.14, 30.96], [3.72, 7.43, 0.54], [5.2, 11.07, 2.0], [3.72, 8.5, 3.02], [3.72, 12.14, 30.96], [-0.74, 9.72, 3.65], [-2.23, 7.32, 4.62], [-0.74, 12.13, 5.5], [-2.23, 9.7, 6.31], [-0.74, 7.29, 7.19], [-2.23, 12.13, 8.04], [-0.74, 9.7, 8.89], [-2.23, 14.55, 9.75], [-0.74, 12.14, 10.6], [-2.23, 9.7, 11.46], [-0.74, 14.52, 12.34], [-2.23, 12.19, 13.12], [-0.74, 9.69, 13.99], [-2.23, 14.33, 14.92], [-3.91, 10.82, 16.4], [-2.23, 13.36, 17.44], [-3.87, 8.36, 18.17], [-2.23, 10.97, 19.17], [-3.71, 13.36, 20.0], [-2.23, 8.48, 20.76], [-3.72, 10.9, 21.67], [-2.23, 13.35, 22.54], [-3.71, 8.48, 23.37], [-2.23, 10.91, 24.23], [-3.72, 13.34, 25.1], [-2.23, 8.49, 25.94], [-3.72, 10.93, 26.8], [-2.23, 13.34, 27.68], [-3.72, 8.49, 28.49], [-2.23, 10.96, 29.36], [-3.72, 13.36, 30.34], [2.23, 2.44, 3.65], [0.74, 0.04, 4.62], [2.23, 4.85, 5.5], [0.74, 2.42, 6.31], [2.23, 0.0, 7.19], [0.74, 4.85, 8.04], [2.23, 2.42, 8.89], [0.74, 7.27, 9.76], [2.22, 4.86, 10.6], [0.75, 2.43, 11.44], [2.22, 7.24, 12.34], [0.74, 4.83, 13.28], [2.22, 2.41, 13.99], [0.75, 7.05, 14.92], [-0.79, 3.41, 16.45], [0.75, 6.08, 17.44], [-0.77, 1.16, 18.1], [0.73, 3.57, 19.06], [-0.74, 6.04, 19.96], [0.73, 1.2, 20.8], [-0.74, 3.61, 21.65], [0.74, 6.06, 22.53], [-0.74, 1.2, 23.38], [0.74, 3.63, 24.23], [-0.74, 6.06, 25.09], [0.74, 1.2, 25.94], [-0.74, 3.64, 26.8], [0.74, 6.06, 27.68], [-0.74, 1.21, 28.49], [0.74, 3.68, 29.36], [-0.74, 6.08, 30.34], [2.23, 9.72, 3.65], [0.74, 7.32, 4.62], [2.23, 12.13, 5.5], [0.74, 9.7, 6.31], [2.23, 7.29, 7.19], [0.74, 12.13, 8.04], [2.23, 9.71, 8.89], [0.74, 14.55, 9.76], [2.23, 12.14, 10.62], [0.74, 9.71, 11.44], [2.23, 14.5, 12.34], [0.75, 12.11, 13.28], [2.24, 9.74, 13.93], [0.74, 14.34, 14.92], [-0.55, 10.82, 16.4], [0.74, 13.36, 17.44], [-0.59, 8.36, 18.17], [0.75, 10.85, 19.06], [-0.74, 13.36, 20.0], [0.76, 8.48, 20.8], [-0.74, 10.9, 21.67], [0.74, 13.34, 22.53], [-0.75, 8.48, 23.37], [0.74, 10.91, 24.23], [-0.74, 13.34, 25.1], [0.74, 8.49, 25.94], [-0.74, 10.93, 26.8], [0.74, 13.34, 27.68], [-0.74, 8.49, 28.49], [0.74, 10.96, 29.36], [-0.74, 13.36, 30.34], [5.2, 9.72, 3.65], [3.72, 7.32, 4.62], [5.2, 12.13, 5.5], [3.72, 9.7, 6.31], [5.2, 7.29, 7.19], [3.72, 12.13, 8.04], [5.2, 9.71, 8.89], [3.72, 14.54, 9.76], [5.2, 12.14, 10.62], [3.72, 9.71, 11.43], [5.2, 14.5, 12.34], [3.72, 12.12, 13.29], [5.19, 9.74, 13.93], [3.72, 14.37, 14.92], [2.27, 10.69, 16.45], [3.72, 13.38, 17.43], [2.26, 8.45, 18.1], [3.72, 10.85, 19.06], [2.22, 13.32, 19.96], [3.72, 8.49, 20.79], [2.23, 10.89, 21.65], [3.72, 13.34, 22.51], [2.23, 8.49, 23.38], [3.72, 10.91, 24.22], [2.23, 13.34, 25.09], [3.72, 8.49, 25.94], [2.23, 10.93, 26.8], [3.72, 13.34, 27.67], [2.23, 8.49, 28.49], [3.72, 10.96, 29.36], [2.23, 13.36, 30.34], [-0.74, 13.37, 3.66], [-2.23, 10.94, 4.64], [-0.74, 8.49, 5.52], [-2.23, 13.34, 6.32], [-0.74, 10.92, 7.21], [-2.23, 8.49, 8.09], [-0.74, 13.34, 8.91], [-2.23, 10.91, 9.79], [-0.74, 8.49, 10.69], [-2.23, 13.34, 11.45], [-0.77, 10.88, 12.4], [-2.23, 8.47, 13.34], [-0.76, 13.29, 13.97], [-2.23, 10.37, 15.45], [-3.72, 14.36, 16.45], [-3.67, 12.01, 18.04], [-2.23, 14.5, 19.07], [-3.67, 9.68, 19.83], [-2.23, 12.14, 20.76], [-3.72, 14.55, 21.64], [-2.23, 9.7, 22.46], [-3.72, 12.12, 23.33], [-2.23, 7.27, 24.18], [-3.71, 9.7, 25.05], [-2.23, 12.13, 25.9], [-3.71, 7.28, 26.77], [-2.23, 9.7, 27.65], [-3.72, 12.13, 28.46], [-2.23, 7.3, 29.34], [-3.72, 9.72, 30.32], [2.23, 6.08, 3.66], [0.74, 3.66, 4.64], [2.23, 1.21, 5.52], [0.74, 6.06, 6.32], [2.23, 3.64, 7.21], [0.74, 1.21, 8.09], [2.23, 6.06, 8.91], [0.75, 3.63, 9.79], [2.23, 1.2, 10.69], [0.75, 6.05, 11.48], [2.25, 3.6, 12.4], [0.73, 1.17, 13.37], [2.25, 6.01, 13.97], [0.71, 3.51, 14.96], [-0.75, 7.17, 16.47], [0.76, 2.39, 17.44], [-0.73, 4.81, 18.05], [0.77, 7.21, 19.07], [-0.73, 2.4, 19.92], [0.76, 4.82, 20.72], [-0.74, 7.26, 21.6], [0.76, 2.41, 22.47], [-0.74, 4.84, 23.31], [0.75, -0.01, 24.19], [-0.74, 2.42, 25.06], [0.74, 4.85, 25.9], [-0.74, 0.0, 26.77], [0.74, 2.42, 27.65], [-0.74, 4.85, 28.46], [0.74, 0.02, 29.34], [-0.74, 2.44, 30.32], [2.23, 13.37, 3.66], [0.74, 10.94, 4.64], [2.23, 8.49, 5.52], [0.74, 13.34, 6.32], [2.23, 10.92, 7.21], [0.74, 8.49, 8.09], [2.23, 13.34, 8.92], [0.74, 10.91, 9.79], [2.23, 8.49, 10.68], [0.74, 13.33, 11.48], [2.23, 10.89, 12.34], [0.75, 8.45, 13.37], [2.23, 13.34, 13.98], [0.78, 10.79, 14.96], [-0.74, 14.36, 16.45], [0.72, 9.67, 17.44], [-0.79, 12.01, 18.04], [0.71, 14.49, 19.07], [-0.79, 9.68, 19.83], [0.73, 12.1, 20.72], [-0.74, 14.55, 21.64], [0.73, 9.69, 22.47], [-0.74, 12.12, 23.33], [0.74, 7.27, 24.19], [-0.74, 9.7, 25.05], [0.74, 12.13, 25.9], [-0.74, 7.28, 26.77], [0.74, 9.7, 27.65], [-0.74, 12.13, 28.46], [0.74, 7.3, 29.34], [-0.74, 9.72, 30.32], [5.2, 13.37, 3.66], [3.72, 10.94, 4.64], [5.2, 8.49, 5.52], [3.72, 13.34, 6.32], [5.2, 10.92, 7.21], [3.72, 8.49, 8.09], [5.2, 13.34, 8.92], [3.72, 10.91, 9.78], [5.2, 8.49, 10.68], [3.72, 13.34, 11.48], [5.2, 10.89, 12.34], [3.72, 8.44, 13.35], [5.2, 13.34, 13.98], [3.72, 10.75, 14.98], [2.23, 14.45, 16.47], [3.72, 9.67, 17.45], [2.22, 12.09, 18.05], [3.72, 14.59, 19.01], [2.22, 9.68, 19.92], [3.72, 12.12, 20.71], [2.23, 14.54, 21.6], [3.72, 9.7, 22.48], [2.23, 12.12, 23.31], [3.72, 7.28, 24.2], [2.23, 9.7, 25.06], [3.72, 12.13, 25.9], [2.23, 7.28, 26.77], [3.72, 9.7, 27.65], [2.23, 12.13, 28.46], [3.72, 7.3, 29.34], [2.23, 9.72, 30.32]], "top_of_the_easiest_route_A": [[-2.23, 11.13, 0.5], [-0.74, 7.49, 2.04], [-2.23, 12.09, 3.02], [-2.23, 8.44, 30.97], [0.74, 3.85, 0.5], [2.23, 0.21, 2.04], [0.74, 4.81, 3.02], [0.74, 1.16, 30.97], [0.74, 11.13, 0.5], [2.23, 7.49, 2.04], [0.74, 12.09, 3.02], [0.74, 8.44, 30.97], [3.72, 11.13, 0.5], [5.2, 7.49, 2.04], [3.72, 12.09, 3.02], [3.72, 8.44, 30.97], [-2.23, 7.43, 0.54], [-0.74, 11.07, 2.0], [-2.23, 8.5, 3.02], [-2.23, 12.14, 30.96], [0.74, 0.15, 0.54], [2.23, 3.79, 2.0], [0.74, 1.22, 3.02], [0.74, 4.86, 30.96], [0.74, 7.43, 0.54], [2.23, 11.07, 2.0], [0.74, 8.5, 3.02], [0.74, 12.14, 30.96], [3.72, 7.43, 0.54], [5.2, 11.07, 2.0], [3.72, 8.5, 3.02], [3.72, 12.14, 30.96], [-0.74, 9.72, 3.66], [-2.23, 7.33, 4.62], [-0.74, 12.14, 5.5], [-2.22, 9.72, 6.31], [-0.74, 7.31, 7.19], [-2.22, 12.16, 8.04], [-0.74, 9.74, 8.88], [-2.22, 14.58, 9.75], [-0.73, 12.17, 10.62], [-2.22, 9.74, 11.42], [-0.76, 14.55, 12.3], [-2.23, 12.15, 13.24], [-0.71, 9.79, 13.89], [-2.26, 14.34, 14.89], [-3.76, 10.44, 16.41], [-2.26, 13.26, 17.4], [-3.82, 8.39, 18.27], [-2.26, 10.89, 19.17], [-3.73, 13.31, 19.99], [-2.23, 8.41, 20.77], [-3.73, 10.85, 21.67], [-2.24, 13.3, 22.54], [-3.72, 8.44, 23.37], [-2.24, 10.88, 24.23], [-3.72, 13.31, 25.1], [-2.24, 8.46, 25.94], [-3.72, 10.9, 26.8], [-2.23, 13.32, 27.68], [-3.72, 8.47, 28.49], [-2.23, 10.95, 29.37], [-3.72, 13.36, 30.34], [2.23, 2.44, 3.66], [0.75, 0.05, 4.62], [2.23, 4.86, 5.5], [0.75, 2.43, 6.31], [2.24, 0.03, 7.19], [0.75, 4.87, 8.04], [2.24, 2.45, 8.88], [0.75, 7.3, 9.75], [2.24, 4.89, 10.61], [0.76, 2.47, 11.43], [2.23, 7.26, 12.32], [0.75, 4.87, 13.25], [2.26, 2.49, 13.93], [0.79, 7.04, 14.92], [-0.74, 3.35, 16.46], [0.82, 5.94, 17.42], [-0.79, 1.11, 18.11], [0.72, 3.51, 19.07], [-0.73, 5.98, 19.96], [0.72, 1.15, 20.82], [-0.76, 3.56, 21.65], [0.73, 6.01, 22.52], [-0.76, 1.17, 23.38], [0.73, 3.6, 24.23], [-0.75, 6.03, 25.09], [0.74, 1.18, 25.94], [-0.75, 3.62, 26.8], [0.74, 6.04, 27.68], [-0.75, 1.19, 28.49], [0.74, 3.67, 29.37], [-0.74, 6.08, 30.34], [2.23, 9.72, 3.66], [0.74, 7.33, 4.62], [2.23, 12.14, 5.5], [0.75, 9.72, 6.31], [2.24, 7.31, 7.18], [0.75, 12.16, 8.05], [2.24, 9.74, 8.89], [0.76, 14.58, 9.76], [2.25, 12.18, 10.64], [0.76, 9.76, 11.42], [2.26, 14.58, 12.37], [0.75, 12.16, 13.28], [2.26, 9.77, 13.91], [0.59, 14.43, 14.81], [-0.61, 10.78, 16.32], [0.58, 13.22, 17.5], [-0.74, 8.29, 18.0], [0.68, 10.74, 19.04], [-0.77, 13.31, 20.01], [0.73, 8.42, 20.75], [-0.75, 10.85, 21.66], [0.74, 13.3, 22.53], [-0.75, 8.44, 23.36], [0.73, 10.88, 24.22], [-0.75, 13.31, 25.1], [0.74, 8.46, 25.94], [-0.75, 10.9, 26.8], [0.74, 13.32, 27.68], [-0.75, 8.47, 28.49], [0.74, 10.95, 29.37], [-0.74, 13.36, 30.34], [5.2, 9.72, 3.66], [3.72, 7.33, 4.62], [5.2, 12.14, 5.5], [3.72, 9.72, 6.31], [5.21, 7.31, 7.19], [3.72, 12.16, 8.05], [5.21, 9.74, 8.88], [3.72, 14.58, 9.77], [5.21, 12.18, 10.63], [3.73, 9.77, 11.43], [5.22, 14.55, 12.32], [3.74, 12.2, 13.37], [5.21, 9.79, 13.92], [3.86, 14.6, 14.98], [2.27, 10.69, 16.41], [3.86, 13.26, 17.46], [2.21, 8.39, 18.06], [3.74, 10.77, 19.07], [2.22, 13.28, 19.95], [3.7, 8.44, 20.78], [2.21, 10.84, 21.63], [3.7, 13.29, 22.51], [2.22, 8.45, 23.37], [3.7, 10.88, 24.22], [2.22, 13.31, 25.09], [3.71, 8.46, 25.94], [2.22, 10.9, 26.8], [3.71, 13.32, 27.68], [2.22, 8.47, 28.49], [3.71, 10.95, 29.36], [2.23, 13.36, 30.34], [-0.74, 13.37, 3.66], [-2.23, 10.95, 4.64], [-0.74, 8.51, 5.52], [-2.22, 13.36, 6.32], [-0.74, 10.95, 7.21], [-2.22, 8.52, 8.09], [-0.73, 13.38, 8.92], [-2.22, 10.95, 9.77], [-0.73, 8.52, 10.67], [-2.22, 13.37, 11.45], [-0.73, 10.94, 12.33], [-2.19, 8.54, 13.31], [-0.77, 13.36, 13.92], [-2.17, 10.79, 15.06], [-3.67, 14.32, 16.45], [-3.66, 11.88, 18.02], [-2.23, 14.42, 19.04], [-3.7, 9.62, 19.89], [-2.24, 12.08, 20.76], [-3.72, 14.5, 21.62], [-2.24, 9.65, 22.46], [-3.72, 12.08, 23.33], [-2.24, 7.23, 24.18], [-3.72, 9.67, 25.06], [-2.24, 12.1, 25.9], [-3.72, 7.26, 26.77], [-2.23, 9.68, 27.65], [-3.72, 12.12, 28.46], [-2.23, 7.29, 29.34], [-3.72, 9.72, 30.32], [2.23, 6.09, 3.66], [0.75, 3.67, 4.64], [2.23, 1.22, 5.52], [0.75, 6.08, 6.32], [2.24, 3.66, 7.2], [0.75, 1.23, 8.09], [2.24, 6.1, 8.9], [0.75, 3.66, 9.78], [2.24, 1.24, 10.68], [0.75, 6.09, 11.46], [2.25, 3.65, 12.34], [0.74, 1.22, 13.32], [2.24, 6.06, 13.93], [0.75, 3.45, 14.99], [-0.64, 6.93, 16.46], [0.68, 2.3, 17.49], [-0.72, 4.71, 18.12], [0.76, 7.15, 19.04], [-0.76, 2.32, 19.95], [0.75, 4.77, 20.73], [-0.75, 7.21, 21.6], [0.74, 2.37, 22.48], [-0.76, 4.8, 23.31], [0.74, -0.04, 24.19], [-0.75, 2.39, 25.06], [0.74, 4.82, 25.9], [-0.75, -0.02, 26.77], [0.74, 2.4, 27.65], [-0.75, 4.83, 28.46], [0.74, 0.01, 29.34], [-0.74, 2.44, 30.32], [2.23, 13.37, 3.66], [0.75, 10.95, 4.64], [2.23, 8.51, 5.52], [0.75, 13.36, 6.32], [2.24, 10.95, 7.21], [0.75, 8.52, 8.08], [2.24, 13.38, 8.92], [0.76, 10.95, 9.78], [2.24, 8.54, 10.68], [0.78, 13.38, 11.52], [2.25, 10.98, 12.37], [0.77, 8.5, 13.36], [2.25, 13.51, 14.26], [0.8, 10.82, 14.94], [-0.65, 14.32, 16.44], [0.67, 9.62, 17.37], [-0.83, 11.92, 18.01], [0.73, 14.42, 19.05], [-0.82, 9.61, 19.82], [0.72, 12.04, 20.67], [-0.75, 14.49, 21.64], [0.72, 9.65, 22.45], [-0.75, 12.08, 23.32], [0.73, 7.24, 24.19], [-0.75, 9.67, 25.05], [0.74, 12.1, 25.9], [-0.75, 7.26, 26.77], [0.74, 9.68, 27.65], [-0.75, 12.12, 28.46], [0.74, 7.29, 29.34], [-0.74, 9.72, 30.32], [5.2, 13.37, 3.66], [3.72, 10.95, 4.64], [5.21, 8.51, 5.52], [3.72, 13.36, 6.32], [5.21, 10.95, 7.21], [3.72, 8.52, 8.08], [5.2, 13.38, 8.92], [3.72, 10.96, 9.78], [5.21, 8.53, 10.67], [3.7, 13.38, 11.52], [5.22, 10.94, 12.34], [3.73, 8.49, 13.35], [5.22, 13.41, 13.95], [3.74, 10.78, 14.98], [3.19, 15.87, 16.64], [3.68, 9.63, 17.44], [2.22, 12.18, 17.84], [3.7, 14.44, 19.04], [2.2, 9.64, 19.89], [3.69, 12.05, 20.7], [2.21, 14.49, 21.6], [3.7, 9.65, 22.48], [2.21, 12.08, 23.3], [3.71, 7.24, 24.2], [2.22, 9.67, 25.05], [3.71, 12.1, 25.89], [2.22, 7.26, 26.77], [3.71, 9.68, 27.65], [2.23, 12.12, 28.46], [3.71, 7.29, 29.34], [2.23, 9.72, 30.32]]}, "run_times": ["search for forms and paths on the learned potential PET-MAD (279 atoms): 3,601 s on 16 vCPUs (AMD EPYC).", "r²SCAN relaxations of forms, paths and saddles in the DFT code, 43 runs (279 atoms): 129 to 2,138 s each on 16 vCPUs (AMD EPYC, AMD EPYC 9755, Intel Xeon, Intel Xeon 6975P-C, Intel Xeon Platinum 8488C).", "search for forms and paths on the learned potential PET-MAD, 13 runs (127 to 279 atoms): 2 to 758 s each on 8 vCPUs (AMD EPYC, Intel Xeon).", "r²SCAN single point, with a search for lower electronic states, in the DFT code, 14 runs (279 atoms): 15 to 27 s each on one H100.", "HSE06 stresses of the perfect crystal, for its lattice, in the DFT code (2 atoms): 10 s on 16 vCPUs (Intel Xeon).", "HSE06 single point, with a search for lower electronic states, in the DFT code, 6 runs (279 to 280 atoms): 43 to 53 s each on one H100.", "r²SCAN electronic permittivity of the perfect crystal (2 atoms): 8 s on 16 vCPUs (Intel Xeon).", "DD-PBE0 stresses of the perfect crystal, for its lattice, in the DFT code (2 atoms): 11 s on 16 vCPUs (AMD EPYC).", "DD-PBE0 single point, with a search for lower electronic states, in the DFT code, 6 runs (279 to 280 atoms): 59 to 66 s each on one H100.", "PBEsol stresses of the perfect crystal, for its lattice, in the DFT code (2 atoms): 7 s on 16 vCPUs (Intel Xeon).", "PBEsol single point, with a search for lower electronic states, in the DFT code, 5 runs (279 atoms): 13 to 15 s each on one H100.", "r²SCAN single point, with a search for lower electronic states, in the DFT code (280 atoms): 280 s on 16 vCPUs (AMD EPYC).", "PBEsol single point, with a search for lower electronic states, in the DFT code (280 atoms): 320 s on 16 vCPUs (Intel Xeon 6975P-C).", "r²SCAN band edges of the perfect crystal (2 atoms): 8 s on 16 vCPUs (Intel Xeon).", "HSE06 band edges of the perfect crystal (2 atoms): 7 s on 16 vCPUs (Intel Xeon).", "DD-PBE0 band edges of the perfect crystal (2 atoms): 8 s on 16 vCPUs (AMD EPYC).", "PBEsol band edges of the perfect crystal (2 atoms): 5 s on 16 vCPUs (Intel Xeon).", "r²SCAN relaxations of forms, paths and saddles in the DFT code, 4 runs (127 atoms): 112 to 748 s each on 8 vCPUs (AMD EPYC, Intel Xeon).", "r²SCAN single point, with a search for lower electronic states, in the DFT code, 3 runs (127 to 128 atoms): 210 to 222 s each on 8 vCPUs (AMD EPYC).", "HSE06 single point, with a search for lower electronic states, in the DFT code, 3 runs (127 to 128 atoms): 18 to 24 s each on one H200.", "DD-PBE0 single point, with a search for lower electronic states, in the DFT code, 3 runs (127 to 128 atoms): 20 to 25 s each on one H200.", "PBEsol single point, with a search for lower electronic states, in the DFT code, 3 runs (127 to 128 atoms): 144 to 170 s each on 8 vCPUs (AMD EPYC, Intel Xeon)."]}